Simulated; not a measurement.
{"title": "Ordered monolayers of R–SH (R = 1H,1H,2H,2H-perfluorodecyl) on bare Nb(110)", "method": "Plane-wave PAW DFT in VASP 6.6.1, at 0 K with no vibrations. rev-vdW-DF2 relaxed the structures, and r²SCAN+rVV10, optB88-vdW and BEEF-vdW are single points on those. The three vdW-DFs use VASP's recommended PAW datasets at 500 eV, and r²SCAN+rVV10 harder ones at 600 eV. The single points have real-space projectors, a dipole correction and on a metal a finer mesh of k-points than the relaxations. Smearing is Gaussian, of 0.15 eV on a metal and otherwise 0.03, and energies are extrapolated to none. At each density, rigid molecules with extended chains were packed from random starts, the learned potential PET-MAD-S with D3 relaxed and varied the best of those, and DFT relaxed the lowest few. The free molecule is the lowest of up to four conformers, with its chain extended.", "known_errors": "This kind of calculation missed our marks against measured monolayers, each of which was compared at its measured density, or else at the one with the lowest energy per molecule. For 33 layers the change of work function was off by 0.5 to 0.6 eV (69 to 87%, by the functional), mostly too negative, which is about as poor as guessing one value. Only 8 of those were measured from a clean face, and there rev-vdW-DF2 was off by 0.4 eV (56%). The tilts of 22 were off by 23° (109%), mostly too large. The thicknesses of 13 were off by 18%, and the densities of 18 by 19%, both mostly too small. The energies are unchecked. A second, harder search of 55 random layers found a packing over 0.1 eV lower for 3 of them, by up to 0.3 eV (16%). It moved their changes of work function, which depend strongly on the packing, by about 0.14 eV (12%) on average, and by up to 1.6 eV. Finer k-points moved 16 layers' energies by at most 0.02 eV (0.3% on average). The layer is a perfect crystal with at most three molecules in its cell, on a flat face. So small a cell can space the heads unevenly, which overstates a layer's crowding. A real layer has disordered chains, domains and pinholes, and may rebuild the face, as thiolates do on Cu, Ag and Au by binding adatoms. The search started from the stated form of the head, with acidic protons free to move, so another form may be lower. No barrier to forming the layer, or to its falling apart, was calculated. The energies leave out the entropy that a gas loses on binding, and any solvent, so they don't by themselves say which density forms. ", "face": {"name": "bare Nb(110)", "made": "The slab was cut from the bulk crystal, with 4 atomic layers. The lowest 2 are held at the bulk's places. It keeps the lattice constants of r²SCAN+rVV10, and was relaxed again in each layer's own cell."}, "molecule": {"formula": "C₁₀H₅F₁₇S", "smiles": "SCCC(F)(F)C(F)(F)C(F)(F)C(F)(F)C(F)(F)C(F)(F)C(F)(F)C(F)(F)F", "R": "1H,1H,2H,2H-perfluorodecyl"}, "equation": "R–SH → RS* + ½ H₂", "notation": "* marks what is on the face, and a negative energy is downhill from the clean face and the gas. A tilt is from the face's normal, and the thickness runs from the clean face's highest atom to each molecule's highest, both other than H, and is averaged over the cell's molecules. The change of work function is that of the vacuum level over the face, against that under the slab.", "layers": [{"molecules_per_nm²": 3.72, "area_per_molecule_Å²": 26.9, "molecules_in_the_cell": 2, "k_points": "4×8", "energy_of_the_equation_per_molecule_eV": {"rev-vdW-DF2": -3.32, "r²SCAN+rVV10": -3.82, "optB88-vdW": -3.78, "BEEF-vdW": -3.2}, "energy_per_area_in_rev-vdW-DF2_eV_per_nm²": -12.4, "change_of_work_function_eV": {"rev-vdW-DF2": 0.14, "r²SCAN+rVV10": 0.02, "optB88-vdW": 0.19, "BEEF-vdW": 0.28}, "work_function_of_the_clean_slab_eV": {"rev-vdW-DF2": 4.68, "r²SCAN+rVV10": 4.66, "optB88-vdW": 4.7, "BEEF-vdW": 4.67}, "tilt_of_each_tail_degrees": [27, 30], "thickness_Å": 14.7, "gauche_bonds_within_the_cell's_tails": 0, "each_molecule's_bonds_to_the_face_Å": ["S–Nb 2.43, S–Nb 2.44, S–Nb 2.67, S–Nb 2.88", "S–Nb 2.43, S–Nb 2.43, S–Nb 2.72, S–Nb 2.76"], "packings_relaxed_with_the_potential": 80, "DFT's_other_packings_above_it_eV_per_molecule": [0.09, 0.2]}, {"molecules_per_nm²": 3.26, "area_per_molecule_Å²": 30.7, "molecules_in_the_cell": 1, "k_points": "8×8", "energy_of_the_equation_per_molecule_eV": {"rev-vdW-DF2": -3.36, "r²SCAN+rVV10": -3.83, "optB88-vdW": -3.79, "BEEF-vdW": -3.25}, "energy_per_area_in_rev-vdW-DF2_eV_per_nm²": -11.0, "change_of_work_function_eV": {"rev-vdW-DF2": 0.11, "r²SCAN+rVV10": 0.0, "optB88-vdW": 0.14, "BEEF-vdW": 0.23}, "work_function_of_the_clean_slab_eV": {"rev-vdW-DF2": 4.68, "r²SCAN+rVV10": 4.67, "optB88-vdW": 4.7, "BEEF-vdW": 4.68}, "tilt_of_each_tail_degrees": [38], "thickness_Å": 13.7, "gauche_bonds_within_the_cell's_tails": 0, "each_molecule's_bonds_to_the_face_Å": ["S–Nb 2.43, S–Nb 2.44, S–Nb 2.78, S–Nb 2.82"], "packings_relaxed_with_the_potential": 70, "DFT's_other_packings_above_it_eV_per_molecule": [0.03, 0.09]}, {"molecules_per_nm²": 2.61, "area_per_molecule_Å²": 38.4, "molecules_in_the_cell": 1, "k_points": "6×8", "energy_of_the_equation_per_molecule_eV": {"rev-vdW-DF2": -3.39, "r²SCAN+rVV10": -3.77, "optB88-vdW": -3.75, "BEEF-vdW": -3.21}, "energy_per_area_in_rev-vdW-DF2_eV_per_nm²": -8.8, "change_of_work_function_eV": {"rev-vdW-DF2": -0.93, "r²SCAN+rVV10": -1.07, "optB88-vdW": -0.91, "BEEF-vdW": -0.83}, "work_function_of_the_clean_slab_eV": {"rev-vdW-DF2": 4.71, "r²SCAN+rVV10": 4.68, "optB88-vdW": 4.71, "BEEF-vdW": 4.69}, "tilt_of_each_tail_degrees": [47], "thickness_Å": 12.0, "gauche_bonds_within_the_cell's_tails": 1, "each_molecule's_bonds_to_the_face_Å": ["S–Nb 2.43, S–Nb 2.44, S–Nb 2.75, S–Nb 2.78"], "packings_relaxed_with_the_potential": 59, "DFT's_other_packings_above_it_eV_per_molecule": [0.0, 0.13]}], "between_the_densities": {"molecules_per_nm²_with_the_lowest_energy_per_molecule": {"rev-vdW-DF2": 2.61, "r²SCAN+rVV10": 3.26, "optB88-vdW": 3.26, "BEEF-vdW": 3.26}, "one_density_is_within_0.05_eV_of_the_lowest_in_every_method": true, "energy_of_each_added_molecule_eV": {"from 2.61 to 3.26 per nm²": {"rev-vdW-DF2": -3.2, "r²SCAN+rVV10": -4.0, "optB88-vdW": -3.9, "BEEF-vdW": -3.4}, "from 3.26 to 3.72 per nm²": {"rev-vdW-DF2": -3.0, "r²SCAN+rVV10": -3.8, "optB88-vdW": -3.7, "BEEF-vdW": -2.9}}, "note": "An added molecule's energy is a small difference between two layers, which magnifies their errors several times."}, "structure_of_one_layer": {"molecules_per_nm²": 3.26, "cell_Å": [[5.705, 0.0, 0.0], [-1.902, 5.379, 0.0], [0.0, 0.0, 42.0]], "atoms_Å": ["Nb 0.95 1.34 1.00 held", "Nb 1.90 2.69 3.33 held", "Nb 2.86 4.04 5.66", "Nb 0.04 -0.01 7.95", "Nb 0.00 4.03 1.00 held", "Nb 2.85 0.00 3.33 held", "Nb 3.81 1.35 5.56", "Nb -1.03 2.57 7.90", "Nb 3.80 1.34 1.00 held", "Nb -0.95 2.69 3.33 held", "Nb 0.00 4.04 5.65", "Nb 2.95 0.13 7.88", "Nb 2.85 4.03 1.00 held", "Nb 0.00 0.00 3.33 held", "Nb 0.95 1.35 5.66", "Nb 1.88 2.72 7.91", "S -0.00 4.06 9.53", "C 0.25 4.13 11.36", "C 1.17 3.00 11.83", "C 1.71 3.34 13.21", "F 0.66 3.62 14.06", "F 2.49 4.49 13.13", "C 2.58 2.22 13.86", "F 3.68 2.04 13.05", "F 1.85 1.07 13.85", "C 3.06 2.51 15.33", "F 3.78 3.67 15.32", "F 1.95 2.68 16.11", "C 3.94 1.38 15.98", "F 5.05 1.19 15.21", "F 3.21 0.23 16.00", "C 4.41 1.71 17.45", "F 5.15 2.85 17.43", "F 3.30 1.91 18.22", "C 5.27 0.58 18.12", "F 4.55 -0.58 18.15", "F 6.39 0.39 17.37", "C 5.72 0.89 19.60", "F 4.61 1.06 20.38", "F 6.45 2.04 19.61", "C 6.59 -0.22 20.27", "F 7.72 -0.44 19.57", "F 6.92 0.20 21.51", "F 5.90 -1.38 20.37", "H -0.74 4.08 11.83", "H 0.69 5.12 11.54", "H 2.04 2.89 11.15", "H 0.64 2.04 11.87"]}, "run_times": ["rev-vdW-DF2 relaxation of a molecule in VASP, with the learned potential PET-MAD-S choosing the steps, 2 runs (33 atoms): 560 to 885 s each on 32 vCPUs (AMD EPYC).", "single points of a molecule in VASP, in rev-vdW-DF2, optB88-vdW, BEEF-vdW (33 atoms): 979 s on 32 vCPUs (AMD EPYC).", "single points of a molecule in VASP, in r²SCAN+rVV10 (33 atoms): 434 s on 32 vCPUs (AMD EPYC).", "rev-vdW-DF2 relaxation of a molecule in VASP, with the learned potential PET-MAD-S choosing the steps (2 atoms): 160 s on 8 vCPUs (AMD EPYC).", "single points of a molecule in VASP, in rev-vdW-DF2, optB88-vdW, BEEF-vdW (2 atoms): 206 s on 8 vCPUs (AMD EPYC).", "single points of a molecule in VASP, in r²SCAN+rVV10 (2 atoms): 183 s on 8 vCPUs (AMD EPYC).", "search over packings with the learned potential PET-MAD-S and D3 (92 atoms): 380 s on 32 vCPUs (Intel Xeon).", "rev-vdW-DF2 relaxation in VASP, with the learned potential PET-MAD-S choosing the steps, 6 runs (52 to 92 atoms): 2,813 to 12,225 s each on 32 vCPUs (AMD EPYC, Intel Xeon).", "rev-vdW-DF2 relaxation in VASP, with the learned potential PET-MAD-S choosing the steps, 10 runs (16 to 48 atoms): 842 to 3,997 s each on 16 vCPUs (AMD EPYC, Intel Xeon).", "single points in VASP, in rev-vdW-DF2, optB88-vdW, BEEF-vdW, 2 runs (52 to 92 atoms): 4,152 to 5,842 s each on 32 vCPUs (AMD EPYC, Intel Xeon).", "single points in VASP, in r²SCAN+rVV10, 6 runs (16 to 92 atoms): 2,761 to 8,795 s each on 32 vCPUs (AMD EPYC, Intel Xeon).", "single points in VASP, in rev-vdW-DF2, with spin, 2 runs (52 to 92 atoms): 1,115 to 2,380 s each on 32 vCPUs (AMD EPYC, Intel Xeon).", "single points in VASP, in rev-vdW-DF2, optB88-vdW, BEEF-vdW, 6 runs (16 to 48 atoms): 2,539 to 5,366 s each on 16 vCPUs (AMD EPYC).", "search over packings with the learned potential PET-MAD-S and D3, 2 runs (48 to 52 atoms): 315 to 344 s each on 16 vCPUs (AMD EPYC).", "single points in VASP, in rev-vdW-DF2, with spin (48 atoms): 1,371 s on 16 vCPUs (AMD EPYC)."]}